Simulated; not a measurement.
{"formula": "Ra2PtH4", "space_group": "I4/mmm", "property": "orbital make-up of the electronic states", "method": {"name": "r²SCAN, with Löwdin's projections of the states", "program": "our DFT code", "known_error": "In our tests on 61 crystals, our DFT code and VASP agreed within 0.05 eV on a centre and 1 point on a share nine times in ten, but another choice of orbitals often changes a share by 10 to 60% of itself, and typically moves a centre by 0.1 eV, or by 0.3 for an early metal's d and 0.7 for a metal's p."}, "notes": ["Our DFT code projects the states on free atoms' orbitals, made orthogonal by Löwdin's method, and our own script averages over energy, so counts and shares are approximate.", "A shell's centre is the mean energy of the middle 80% of its filled states, over all its element's atoms, and its marks are the means around their 10% and 90% points. Its count includes its share of the bonds, so a formally empty shell has one too.", "Energies are from the valence-band top, and states are counted down to −12 eV. A shell may have gaps between its marks, so its centre is a mean and needn't be a level. Weight in a distant band can pull a mark far out, and the centre too.", "The shares of the highest filled and the lowest empty state are means over any states that are degenerate with them. Those within 0.3 eV can differ, since a flatter band nearby can outweigh that state.", "The rest of the states lies in shells that aren't named, such as most elements' outer s, or in no orbital, as between the atoms. Most metals' empty p shells aren't projected on, so their neighbours' counts and shares take in part of that weight.", "The empty d shell of Ra is projected on for the shares, and not for the counts.", "The d shell of Ra is wide enough to take in part of the neighbours' states, so its weight in the filled states can be too high.", "These states are calculated without spin–orbit coupling, which would split Pt 5d.", "The remaining notes are on the crystal's structure and ground state.", "Nearly all the compounds of Ra from which the hull is built are copies of like elements' compounds, so a missing competing phase is likelier than usual.", "The gap in r²SCAN is typically 20 to 30% too narrow, by our tests.", "With spin–orbit coupling a gap in r²SCAN is usually too narrow, so it needn't be nearer the real one than the gap without."], "values": {"filled_shells": {"Pt 5d": {"electrons_per_atom": 9.4, "centre_eV": -0.89, "lower_mark_eV": -2.8, "upper_mark_eV": -0.3}, "H 1s": {"electrons_per_atom": 1.5, "centre_eV": -1.83, "lower_mark_eV": -6.1, "upper_mark_eV": -0.5}}, "shares_within_0.3_eV_of_the_valence_band_top_percent": {"Pt 5d": 72, "H 1s": 8, "Ra 6d": 6, "the rest": 14}, "shares_within_0.3_eV_of_the_conduction_band_bottom_percent": {"Ra 6d": 59, "H 1s": 5, "Pt 5d": 3, "the rest": 33}, "shares_of_the_highest_filled_state_percent": {"Pt 5d": 69, "H 1s": 9, "Ra 6d": 3, "the rest": 19}, "shares_of_the_lowest_empty_state_percent": {"Ra 6d": 66, "Pt 5d": 1, "H 1s": 1, "the rest": 32}}, "structure": {"cell": {"a": 4.237, "c": 14.856}, "sites": [["Ra", "4e", 0, 0, 0.3628], ["Pt", "2a", 0, 0, 0], ["H", "4d", 0, 0.5, 0.25], ["H", "4e", 0, 0, 0.1114]], "relaxed_in": "r²SCAN", "starting_structure": "a guess, made by putting other elements into another crystal's structure, with its cell estimated from like compounds, by learned potentials and a fit to DFT's volumes"}, "ground_state": {"method": "r²SCAN", "program": "our DFT code", "energy_above_hull_meV_per_atom": 0, "magnetic_order": "none"}, "run_times": {"this_property": ["Our DFT code, r²SCAN single point with density of states, 2 runs (7 atoms, 6×6×6 k-mesh, 14×14×14 k-mesh for the density of states): 13 s each on 16 vCPUs (Intel Xeon).", "Of these, the runs added for the analysis of the shells (methods run: r²SCAN) used 3.5 vCPU-minutes.", "Of these, the runs added for the analysis of the band edges (methods run: r²SCAN) used 3.5 vCPU-minutes.", "A calculation may also rest on runs that weren't added for it."]}}